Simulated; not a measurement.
{"formula": "PbCm2Si2S8", "space_group": "Cc", "property": "orbital make-up of the electronic states", "method": {"name": "r²SCAN, with Löwdin's projections of the states", "program": "our DFT code", "known_error": "In our tests on 61 crystals, our DFT code and VASP agreed within 0.05 eV on a centre and 1 point on a share nine times in ten, but another choice of orbitals often changes a share by 10 to 60% of itself, and typically moves a centre by 0.1 eV, or by 0.3 for an early metal's d and 0.7 for a metal's p."}, "notes": ["Our DFT code projects the states on free atoms' orbitals, made orthogonal by Löwdin's method, and our own script averages over energy, so counts and shares are approximate.", "A shell's centre is the mean energy of the middle 80% of its filled states, over all its element's atoms, and its marks are the means around their 10% and 90% points. Its count includes its share of the bonds, so a formally empty shell has one too.", "Energies are from the valence-band top, and states are counted down to −12 eV, or −17 for Pb 6s, Pb 6p, Cm 6d, Si 3p and S 3p. A shell may have gaps between its marks, so its centre is a mean and needn't be a level. Weight in a distant band can pull a mark far out, and the centre too.", "In reality the 5f states of Cm are much changed by spin–orbit coupling and by correlation, which are left out, so their figures are only a rough guide.", "The shares of the highest filled and the lowest empty state are means over any states that are degenerate with them. Those within 0.3 eV can differ, since a flatter band nearby can outweigh that state.", "The rest of the states lies in shells that aren't named, such as most elements' outer s, or in no orbital, as between the atoms. Most metals' empty p shells aren't projected on, so their neighbours' counts and shares take in part of that weight.", "The d shell of Cm is wide enough to take in part of the neighbours' states, so its weight in the filled states can be too high.", "These states are calculated without spin–orbit coupling, which would split Pb 6p.", "The remaining notes are on the crystal's structure and ground state.", "Nearly all the compounds of Cm from which the hull is built are copies of like elements' compounds, so a missing competing phase is likelier than usual.", "The gap in r²SCAN is typically 20 to 30% too narrow, by our tests.", "With spin–orbit coupling a gap in r²SCAN is usually too narrow, so it needn't be nearer the real one than the gap without.", "r²SCAN can choose the wrong magnetic order, or give one to a crystal that really has none."], "caution": "The crystal's structure or ground state is in some doubt; see the notes after the results.", "values": {"filled_shells": {"Pb 6s": {"electrons_per_atom": 2.0, "centre_eV": -6.73, "lower_mark_eV": -8.1, "upper_mark_eV": -1.3}, "Pb 6p": {"electrons_per_atom": 1.4, "centre_eV": null, "lower_mark_eV": null, "upper_mark_eV": -1.0}, "Cm 6d": {"electrons_per_atom": 1.7, "centre_eV": null, "lower_mark_eV": null, "upper_mark_eV": -0.8}, "Cm 5f": {"electrons_per_atom": 7.1, "centre_eV": -2.58, "lower_mark_eV": -2.9, "upper_mark_eV": -1.9}, "Si 3p": {"electrons_per_atom": 2.2, "centre_eV": null, "lower_mark_eV": null, "upper_mark_eV": -2.9}, "S 3p": {"electrons_per_atom": 4.6, "centre_eV": -2.24, "lower_mark_eV": -4.9, "upper_mark_eV": -0.5}}, "shares_within_0.3_eV_of_the_valence_band_top_percent": {"S 3p": 85, "Cm 6d": 4, "Pb 6s": 3, "Cm 5f": 2, "Pb 6p": 1, "Si 3p": 1, "the rest": 3}, "shares_within_0.3_eV_of_the_conduction_band_bottom_percent": {"Cm 5f": 89, "Cm 6d": 3, "Pb 6p": 3, "S 3p": 1, "Si 3p": 1, "the rest": 3}, "shares_of_the_highest_filled_state_percent": {"S 3p": 86, "Cm 6d": 4, "Pb 6s": 3, "Cm 5f": 2, "Pb 6p": 2, "Si 3p": 1, "the rest": 3}, "shares_of_the_lowest_empty_state_percent": {"Cm 5f": 83, "Pb 6p": 4, "Cm 6d": 4, "S 3p": 2, "Si 3p": 1, "the rest": 5}, "other_spins_edge_below_the_valence_band_top_eV": 0.05, "other_spins_edge_above_the_conduction_band_bottom_eV": 0.05, "top_and_bottom_have_opposite_spins": true}, "structure": {"cell": {"a": 15.341, "b": 9.091, "c": 10.111, "beta": 119.21}, "sites": [["Pb", "4a", 0, 0.0789, 0], ["Cm", "4a", 0.1663, 0.4396, 0.4842], ["Cm", "4a", 0.3207, 0.0983, 0.9906], ["Si", "4a", 0.0772, 0.2684, 0.7184], ["Si", "4a", 0.2534, 0.2364, 0.2613], ["S", "4a", 0.0966, 0.0588, 0.8208], ["S", "4a", 0.1086, 0.3255, 0.1756], ["S", "4a", 0.2247, 0.3502, 0.7941], ["S", "4a", 0.255, 0.016, 0.1948], ["S", "4a", 0.3229, 0.2397, 0.5017], ["S", "4a", 0.3263, 0.3654, 0.168], ["S", "4a", 0.4965, 0.0915, 0.2857], ["S", "4a", 0.4991, 0.2325, 0.9777]], "relaxed_in": "r²SCAN", "starting_structure": "a guess, made by putting other elements into another crystal's structure, with its cell estimated from like compounds, by learned potentials and a fit to DFT's volumes"}, "ground_state": {"method": "r²SCAN", "program": "our DFT code", "energy_above_hull_meV_per_atom": 0, "magnetic_order": "ferromagnetic", "kind_of_order_is_decided_in_this_method": false}, "notes_on_the_results": {"notes": ["Part of Pb 6p lies far down, among the s bands, which pull its lower mark down to −11.6 eV, and can pull its centre too, which comes out at −3.40 eV, so neither is given as a value.", "Part of Cm 6d lies far down, among the s bands, which pull its lower mark down to −12.4 eV, and can pull its centre too, which comes out at −3.87 eV, so neither is given as a value.", "Part of Si 3p lies far down, among the s bands, which pull its lower mark down to −12.4 eV, and can pull its centre too, which comes out at −6.81 eV, so neither is given as a value.", "The remaining notes are on the crystal's structure and ground state.", "The magnetic order is undecided, since the lowest states are too close to rank with confidence."]}, "run_times": {"this_property": ["Our DFT code, r²SCAN single point with density of states (26 atoms, 48 k-points, 448-point k-mesh for the density of states, spin-polarised): 4.0 min on 16 vCPUs (AMD EPYC)."]}}